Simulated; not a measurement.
{"formula": "RaPm2PdO5", "space_group": "P4/mbm", "property": "effective masses", "method": {"name": "r²SCAN without spin–orbit coupling or phonons, as the bare bands' conductivity masses, averaged over each edge's carriers at 300 K", "program": "Our DFT code and BoltzTraP2 26.3.1"}, "notes": ["A carrier's mass is the harmonic mean over directions.", "The distance to the next band is the least at one k-point, among the states within 0.1 eV of the edge.", "Spin–orbit coupling on its heavy atoms can change the masses markedly.", "Real 4f levels, which are left out, can lie within the gap, and then take the place of a band edge.", "Coordinates of k are in the reciprocal axes of the conventional cell.", "The remaining notes are on the crystal's structure and ground state.", "Nearly all the compounds of Ra from which the hull is built are copies of like elements' compounds, so a missing competing phase is likelier than usual.", "Pm is calculated as trivalent, with its 4f electrons held in the core, so their moment and levels are left out. Its PAW file is pslibrary's, regenerated with an added f projector that was set by agreement with VASP.", "The gap in r²SCAN is usually too narrow, but the 4f levels that are left out, above all Pr's and Tb's, can really lie inside a wide gap, and make the real one narrower still.", "The ground state's values with spin–orbit coupling are our DFT code's without it, plus the changes that VASP finds in r²SCAN, since our DFT code can't add it with our PAW files that hold 4f electrons in the core."], "caution": "Some of these results are doubtful; see the notes after them.", "values": {"electron_mass_mₑ": 3.4, "electron_masses_by_direction_mₑ": {"in the ab plane": 4.3, "along c": 2.4}, "electron_density_of_states_mass_mₑ": 9.0, "effective_density_of_conduction_states_at_300_K_per_cm3": 6.8e+20, "conduction_bottom_at": "near k = (0.28, 0.27, 0.5)", "distance_to_the_next_conduction_band_eV": 0.0, "hole_mass_mₑ": 4.1, "hole_masses_by_direction_mₑ": {"in the ab plane": 4.6, "along c": 3.3}, "hole_density_of_states_mass_mₑ": 7.5, "effective_density_of_valence_states_at_300_K_per_cm3": 5.2e+20, "valence_top_at": "Z", "distance_to_the_next_valence_band_eV": 0.0}, "structure": {"cell": {"a": 6.752, "c": 5.948}, "sites": [["Ra", "2a", 0, 0, 0], ["Pm", "4h", 0.173, 0.673, 0.5], ["Pd", "2d", 0, 0.5, 0], ["O", "2b", 0, 0, 0.5], ["O", "8k", 0.3614, 0.8614, 0.2543]], "relaxed_in": "r²SCAN", "starting_structure": "a guess, made by putting other elements into another crystal's structure, with its cell estimated from like compounds, by learned potentials and a fit to DFT's volumes"}, "ground_state": {"method": "r²SCAN", "program": "our DFT code", "energy_above_hull_meV_per_atom": 0, "magnetic_order_without_4f_moments": "none"}, "notes_on_the_results": {"notes": ["Two bands meet at the valence top, to within 5 meV."], "on_the_method": {"known_error": "We have no test on bands as narrow as its electrons' and holes', whose masses depend strongly on the functional, and whose real carriers often hop as small polarons."}}, "run_times": {"this_property": ["Our DFT code, r²SCAN single point with band energies, 2 runs (18 atoms, 36 k-points): 12 s (bands at 1 k-point) and 39 s (bands at 30 k-points) on 4 vCPUs (Intel Xeon).", "Our DFT code, r²SCAN single point with band energies, 4 runs (18 atoms, 36 k-points): from 22 s (bands at 162 k-points) to 66 s (bands at 320 k-points) on 16 vCPUs (Intel Xeon), summing to 2.9 min.", "BoltzTraP2, band interpolation and Boltzmann transport (18 atoms, 8 bands, 408 irreducible k-points): 4 s on 4 vCPUs (AMD EPYC).", "Together these used 50 vCPU-minutes."]}}